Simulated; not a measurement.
{"property": "segregation of a dopant, solute or vacancy to a planar fault", "host": "BP", "host_structure": "zinc-blende", "fault": "coherent twin boundary on (1 1 1)", "guest": "Al on a site of B, neutral", "series": ["Guests on sites of B at the coherent twin boundary on (1 1 1) in zinc-blende BP"], "definition": "A segregation energy is that of the cell with the guest at a site, less that with it at the reference, 8.8 Å from the fault's middle. A negative one means that the fault binds the guest. The twin is a rotated one, which keeps the crystal's polarity. The record is for this charge alone, which needn't be the stable one.", "method": "r²SCAN in VASP 6.6.1, with plane waves and PAW, in a fixed periodic cell of 336 sites, in which the faults lie 18 Å apart and the guest 11.1 Å from its images. The learned potential PET-MAD, which knows no charge, relaxed 24 starts, with the guest or its neighbours pushed off each site. r²SCAN relaxed every atom, from each ideal site, shaken and without symmetry. It took the PAW files P, B and Al, and our own optimiser moved the atoms. Any Bader charges are critic2's, on VASP's grid, and any moments are within the PAW spheres. The plane waves had a cutoff of 400 eV, with Gaussian smearing of 0.01 eV, and energies are taken to zero width. The k-mesh was 2×2×1, shifted off Γ. Each final structure was run with and without spin, unless it had closed shells and a gap of over 0.4 eV, and the lower state kept. HSE06 and PBEsol repeated the main sites as single points on r²SCAN's structures, at 400 and 400 eV. The structures were scaled by 0.998 for PBEsol, which brings the pure host to that functional's own volume. HSE06 began from r²SCAN's spin, at the one k-point (¼, ¼, ¼) and with a coarser grid for the orbitals, and its energies add r²SCAN's change from those to its own mesh and grid. There is no spin–orbit coupling, and no vibration or temperature. Neighbours are listed out to 2.39 Å, or to 1.22 times the nearest one's distance if that is more. The clean fault's and the perfect crystal's values are from smaller cells, with their own meshes and cutoffs.", "known_errors": "No segregation energy has been checked against a measurement. Wider or longer cells moved ten guests' energies by 0.003 eV (3%) on average, and at most by 0.019. A search with about three times the starts, and harder shakes, changed one of 32 cases drawn at random by over 0.01 eV: an interstitial H, by 0.08. None of those guests had a lone pair. Any checks and tests that are quoted were made in another program, our DFT code, on like cells. On 33 cases in semiconductors, the two programs' segregation energies differed on average by 0.005 eV (2%) in r²SCAN and 0.004 (2%) in HSE06, and at most by 0.04 of 1.5 eV.", "segregation_energy_on_the_site_nearest_the_fault's_middle_eV": {"r2SCAN": -0.095, "HSE06": -0.091, "PBEsol": -0.091}, "agreement": "The methods agree on the sign. They span 0.004, or 4% of their mean size.", "lowest_site_near_the_fault": {"height_ang": 1.65, "segregation_energy_eV": {"r2SCAN": -0.106, "HSE06": -0.099, "PBEsol": -0.103}}, "sites": [{"height_ang": -0.99, "segregation_energy_eV": {"r2SCAN": -0.095, "HSE06": -0.091, "PBEsol": -0.091}, "r2SCAN": {"without_the_guest": {"stacking": "hexagonal", "neighbours_ang": "3 P at 1.963, 1 P at 1.986"}, "neighbours_ang": "3 P at 2.208, 1 P at 2.223", "move_off_the_site_ang": 0.01, "bader_charge_e": 2.2, "gap_on_a_mesh_that_misses_the_band_edges_eV": 1.75}}, {"height_ang": 1.65, "segregation_energy_eV": {"r2SCAN": -0.106, "HSE06": -0.099, "PBEsol": -0.103}, "r2SCAN": {"without_the_guest": {"stacking": "cubic", "neighbours_ang": "4 P at 1.963"}, "neighbours_ang": "4 P at 2.212", "move_off_the_site_ang": 0.01, "bader_charge_e": 2.2, "gap_on_a_mesh_that_misses_the_band_edges_eV": 1.75}}, {"height_ang": -3.61, "segregation_energy_eV": {"r2SCAN": 0.023}, "r2SCAN": {"without_the_guest": {"stacking": "cubic", "neighbours_ang": "4 P at 1.962"}, "neighbours_ang": "4 P at 2.204", "move_off_the_site_ang": 0.01, "gap_on_a_mesh_that_misses_the_band_edges_eV": 1.76}}, {"height_ang": 4.26, "segregation_energy_eV": {"r2SCAN": 0.008}, "r2SCAN": {"without_the_guest": {"stacking": "cubic", "neighbours_ang": "4 P at 1.962"}, "neighbours_ang": "4 P at 2.206", "move_off_the_site_ang": 0.01, "bader_charge_e": 2.2, "gap_on_a_mesh_that_misses_the_band_edges_eV": 1.76}}, {"height_ang": 6.88, "segregation_energy_eV": {"r2SCAN": 0.001}, "r2SCAN": {"without_the_guest": {"stacking": "cubic", "neighbours_ang": "4 P at 1.962"}, "neighbours_ang": "4 P at 2.206", "move_off_the_site_ang": 0.01, "bader_charge_e": 2.2, "gap_on_a_mesh_that_misses_the_band_edges_eV": 1.76}}, {"height_ang": -8.84, "role": "the reference", "stands_at_eV": 0.0, "r2SCAN": {"without_the_guest": {"stacking": "cubic", "neighbours_ang": "4 P at 1.962"}, "neighbours_ang": "4 P at 2.206", "move_off_the_site_ang": 0.0, "bader_charge_e": 2.2, "gap_on_a_mesh_that_misses_the_band_edges_eV": 1.77}}], "change_in_the_fault's_energy_for_each_percent_of_those_sites_mJ_per_m2": {"about": "It's an estimate for dilute guests spread at random, with no segregation. One part sums the energies on the 4 atomic planes of B nearest the fault, and is uncertain by about 0.4, from the reference alone. The other is from the fault's own stress, as each per cent changes the lattice by +0.227%, taken as alike along all axes.", "r2SCAN": 0.1, "its_parts": {"from_the_sites": -3.1, "from_the_lattice": 3.2}}, "relaxation_volume_at_the_reference_from_the_cell's_pressure_r2SCAN_ang3": 15.8, "clean_fault_r2SCAN": {"energy_mJ_per_m2": 18.8, "expansion_along_the_normal_ang": 0.023, "volume_for_each_site_ang3": 11.65}, "perfect_crystal_r2SCAN": {"space_group": "F-43m (216)", "unstrained_cell_to_which_the_indices_refer": {"a_ang": 4.532, "b_ang": 4.532, "c_ang": 4.532, "alpha": 90.0, "beta": 90.0, "gamma": 90.0}, "bulk_modulus_at_fixed_shape_and_sites_GPa": 170, "unstrained_gap_on_its_own_denser_mesh_eV": 1.44}, "structures_r2SCAN": {"about": "The atoms are those nearest the guest, in Å from it, with z along the fault's normal.", "cell_ang": [[9.614, -5.551, 0.0], [0.0, 11.101, 0.0], [0.0, 0.0, 36.678]], "at_a_height_of_-0.99_ang": ["Al 0.000 0.000 0.000", "P 1.798 1.038 -0.752", "P 0.000 -2.076 -0.752", "P -1.798 1.038 -0.752", "P 0.001 0.000 2.223", "B 1.641 2.825 -0.014", "B 3.267 0.008 -0.014", "B -1.626 -2.833 -0.014", "B 1.627 -2.833 -0.014", "B -3.267 0.007 -0.014", "B -1.640 2.826 -0.014", "B 1.637 0.945 -2.688", "B 0.000 -1.890 -2.688", "B -1.637 0.945 -2.688", "B -1.632 0.942 2.696", "B 1.633 0.942 2.696", "B 0.001 -1.886 2.696"], "at_the_reference": ["Al 0.000 0.000 0.000", "P -1.798 1.038 -0.744", "P 1.798 1.039 -0.744", "P 0.000 -2.077 -0.744", "P 0.000 0.001 2.209", "B 1.637 2.827 -0.006", "B 3.266 0.005 -0.005", "B -1.630 -2.830 -0.005", "B 1.629 -2.830 -0.005", "B -3.266 0.005 -0.006", "B -1.637 2.826 -0.006", "B -1.633 -0.942 2.676", "B 1.633 -0.942 2.676", "B 0.000 1.886 2.676", "B 1.638 0.945 -2.680", "B 0.000 -1.891 -2.680", "B -1.637 0.945 -2.680"]}, "run_times": ["r²SCAN relaxation of the perfect crystal, in VASP (2 atoms): 55 s on 16 vCPUs (Intel Xeon).", "r²SCAN relaxation of a fault, with single points of it and of the perfect crystal, in VASP (28 atoms): 239 s on 32 vCPUs (AMD EPYC).", "a search of a guest's sites and forms on the learned potential PET-MAD (336 atoms): 142 s on 16 vCPUs (Intel Xeon).", "r²SCAN runs of the wide cell without a guest, in VASP, 2 runs (336 atoms): 812 to 25,003 s each on 32 vCPUs (AMD EPYC).", "r²SCAN relaxation and single point of a guest at one site, in VASP, 6 runs (336 atoms): 7,172 to 9,472 s each on 32 vCPUs (AMD EPYC, Intel Xeon).", "HSE06 single points on r²SCAN's structures, in VASP, 3 runs (336 atoms): 2,882 to 4,239 s each on 32 vCPUs (AMD EPYC, Intel Xeon).", "PBEsol search for the perfect crystal's volume, in VASP (2 atoms): 14 s on 16 vCPUs (AMD EPYC).", "PBEsol single points on r²SCAN's structures, in VASP, 3 runs (336 atoms): 412 to 600 s each on 32 vCPUs (AMD EPYC, Intel Xeon)."]}